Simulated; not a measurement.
{"formula": "Ra5Se4S", "space_group": "Immm", "property": "orbital make-up of the electronic states", "method": {"name": "r²SCAN+rVV10, with Löwdin's projections of the states", "program": "our DFT code", "known_error": "In our tests on 61 crystals, our DFT code and VASP agreed within 0.05 eV on a centre and 1 point on a share nine times in ten, but another choice of orbitals often changes a share by 10 to 60% of itself, and typically moves a centre by 0.1 eV, or by 0.3 for an early metal's d and 0.7 for a metal's p."}, "notes": ["Our DFT code projects the states on free atoms' orbitals, made orthogonal by Löwdin's method, and our own script averages over energy, so counts and shares are approximate.", "A shell's centre is the mean energy of the middle 80% of its filled states, over all its element's atoms, and its marks are the means around their 10% and 90% points. Its count includes its share of the bonds, so a formally empty shell has one too.", "Energies are from the valence-band top, and states are counted down to −17 eV. A shell may have gaps between its marks, so its centre is a mean and needn't be a level. Weight in a distant band can pull a mark far out, and the centre too.", "The shares of the highest filled and the lowest empty state are means over any states that are degenerate with them. Those within 0.3 eV can differ, since a flatter band nearby can outweigh that state.", "The rest of the states lies in shells that aren't named, such as most elements' outer s, or in no orbital, as between the atoms. Most metals' empty p shells aren't projected on, so their neighbours' counts and shares take in part of that weight.", "The empty d shell of Ra is projected on for the shares, and not for the counts.", "The d shell of Ra is wide enough to take in part of the neighbours' states, so its weight in the filled states can be too high.", "These states are calculated without spin–orbit coupling, which would split Se 4p.", "The remaining notes are on the crystal's structure and ground state.", "Nearly all the compounds of Ra from which the hull is built are copies of like elements' compounds, so a missing competing phase is likelier than usual.", "The gap in r²SCAN+rVV10 is typically 20 to 30% too narrow, by our tests.", "With spin–orbit coupling a gap in r²SCAN+rVV10 is usually too narrow, so it needn't be nearer the real one than the gap without."], "structure": {"cell": {"a": 4.779, "b": 6.766, "c": 23.909}, "sites": [["Ra", "2a", 0, 0, 0], ["Ra", "4i", 0, 0, 0.2007], ["Ra", "4i", 0, 0, 0.4036], ["Se", "4j", 0.5, 0, 0.0997], ["Se", "4j", 0.5, 0, 0.3017], ["S", "2d", 0.5, 0, 0.5]], "relaxed_in": "r²SCAN+rVV10", "starting_structure": "a guess, made by putting other elements into another crystal's structure, with its cell estimated from like compounds, by learned potentials and a fit to DFT's volumes"}, "values": {"filled_shells": {"Se 4p": {"electrons_per_atom": 5.5, "centre_eV": -0.67, "lower_mark_eV": -1.5, "upper_mark_eV": -0.2}, "S 3p": {"electrons_per_atom": 5.5, "centre_eV": -0.78, "lower_mark_eV": -1.5, "upper_mark_eV": -0.3}}, "shares_within_0.3_eV_of_the_valence_band_top_percent": {"Se 4p": 79, "S 3p": 9, "Ra 6d": 8, "the rest": 5}, "shares_within_0.3_eV_of_the_conduction_band_bottom_percent": {"Ra 6d": 96, "Se 4p": 2, "the rest": 2}, "shares_of_the_highest_filled_state_percent": {"Se 4p": 91, "S 3p": 4, "Ra 6d": 1, "the rest": 4}, "shares_of_the_lowest_empty_state_percent": {"Ra 6d": 99, "the rest": 1}}, "ground_state": {"method": "r²SCAN+rVV10", "program": "our DFT code", "energy_above_hull_meV_per_atom": 4, "magnetic_order": "none"}, "run_times": {"this_property": ["Our DFT code, r²SCAN+rVV10 single point with density of states, 2 runs (10 atoms, 6×6×6 k-mesh, 12×12×12 k-mesh for the density of states): 47 to 49 s each on 16 vCPUs (AMD EPYC).", "Of these, the runs added for the analysis of the shells (methods run: r²SCAN+rVV10) used 13 vCPU-minutes.", "Of these, the runs added for the analysis of the band edges (methods run: r²SCAN+rVV10) used 13 vCPU-minutes.", "A calculation may also rest on runs that weren't added for it."]}}